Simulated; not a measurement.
{"formula": "Cu3TaTe3Se", "space_group": "R3m", "property": "infrared spectrum", "method": {"name": "r²SCAN+rVV10, from the harmonic vibrations at Γ and the Born charges, with the response to a field in r²SCAN", "program": "dft", "known_error": "In our tests of r²SCAN on 200 measured infrared and Raman lines of 41 crystals, half of the frequencies were within 1.6% and nine in ten within 7%, soft ones worst, but no intensity was compared with a measurement."}, "notes": ["By symmetry, the optical modes are 5A1 + 7E, seen in both Raman and infrared spectra; and 2A2, seen in neither.", "Only a few kinds of bond are examined in naming a mode's motion, so it may also stretch others.", "The lines are at their harmonic, transverse frequencies. Stability away from Γ wasn't calculated. Intensities are areas, averaged over directions and for a mole of the formula as it's written. A relative one has the largest as 100, and is null where symmetry forbids the line. Brackets give the direction of the field that is absorbed. Only the main shares of the kinetic energy are given.", "The values leave out spin–orbit coupling.", "The remaining notes are on the crystal's structure and ground state.", "r²SCAN+rVV10 puts Cu's and Ag's filled d levels too high, so such a compound's gap is typically 0.6 to 1.1 eV too narrow, and can close."], "caution": "Some of these results are doubtful; see the notes after them.", "values": {"infrared_active_lines": 12, "strongest_line_cm-1": 229, "its_intensity_km_per_mol": 57.8, "total_intensity_km_per_mol": 133, "highest_polar_longitudinal_frequency_cm-1": 272, "lines": [{"frequency_cm-1": 64, "symmetry": "A2", "relative_intensity": null, "raman_active": false, "kinetic_energy": "Te 64%, Cu 36%"}, {"frequency_cm-1": 68, "symmetry": "E (⊥ c)", "relative_intensity": 0, "raman_active": true, "kinetic_energy": "Te 44%, Cu 43%"}, {"frequency_cm-1": 100, "symmetry": "A1 (∥ c)", "relative_intensity": 8, "raman_active": true, "kinetic_energy": "Te 39%, Ta 35%, Se 17%"}, {"frequency_cm-1": 101, "symmetry": "E (⊥ c)", "relative_intensity": 10, "raman_active": true, "kinetic_energy": "Te 53%, Ta 21%, Cu 18%"}, {"frequency_cm-1": 137, "symmetry": "A1 (∥ c)", "relative_intensity": 4, "raman_active": true, "kinetic_energy": "Cu 89%"}, {"frequency_cm-1": 139, "symmetry": "E (⊥ c)", "relative_intensity": 5, "raman_active": true, "kinetic_energy": "Cu 82%, Ta 15%"}, {"frequency_cm-1": 143, "symmetry": "E (⊥ c)", "relative_intensity": 0, "raman_active": true, "kinetic_energy": "Te 74%, Se 17%"}, {"frequency_cm-1": 170, "symmetry": "E (⊥ c)", "relative_intensity": 0, "raman_active": true, "kinetic_energy": "Cu 58%, Te 28%"}, {"frequency_cm-1": 170, "symmetry": "A1 (∥ c)", "relative_intensity": 3, "raman_active": true, "kinetic_energy": "Cu 69%, Te 30%"}, {"frequency_cm-1": 171, "symmetry": "A2", "relative_intensity": null, "raman_active": false, "kinetic_energy": "Cu 64%, Te 36%"}, {"frequency_cm-1": 182, "symmetry": "E (⊥ c)", "relative_intensity": 6, "raman_active": true, "kinetic_energy": "Cu 53%, Se 40%", "motion": "stretches Cu–Se"}, {"frequency_cm-1": 193, "symmetry": "A1 (∥ c)", "relative_intensity": 0, "raman_active": true, "kinetic_energy": "Te 81%"}, {"frequency_cm-1": 229, "symmetry": "E (⊥ c)", "relative_intensity": 100, "raman_active": true, "kinetic_energy": "Te 46%, Ta 40%"}, {"frequency_cm-1": 268, "symmetry": "A1 (∥ c)", "relative_intensity": 91, "raman_active": true, "kinetic_energy": "Se 62%, Ta 31%", "motion": "stretches Ta–Se"}]}, "structure": {"cell": {"a": 8.21, "c": 10.213}, "sites": [["Cu", "9b", 0.1645, 0.8355, 0], ["Ta", "3a", 0, 0, 0.1674], ["Te", "9b", 0.1757, 0.8243, 0.2537], ["Se", "3a", 0, 0, 0.9283]], "relaxed_in": "r²SCAN+rVV10", "starting_structure": "a guess, made by putting other elements into another crystal's structure, and relaxing or resizing it with learned potentials"}, "ground_state": {"method": "r²SCAN+rVV10", "program": "dft", "energy_above_hull_meV_per_atom": 2, "magnetic_order": "none"}, "notes_on_the_results": {"notes": ["The second strongest line, at 268 cm⁻¹, is 91% as strong as the strongest, so a small error could make them change places.", "The Born charges, as means over directions and each element's atoms, are 0.26 for Cu, 1.32 for Ta, −0.43 for Te and −0.80 for Se. A line's dipole needn't follow from the mean Born charges, since their principal values run from −1.48 to 0.10 for Te and from −1.87 to −0.26 for Se."]}, "run_times": {"this_property": ["r²SCAN+rVV10 finite-difference Γ-point phonons with their ground state (8 atoms, 108 k-points): 70 s on 16 vCPUs (Intel Xeon).", "r²SCAN DFPT permittivity and Born charges with their ground state (8 atoms, 108 k-points, further k-points of its own for the field's response): 21 s on 16 vCPUs (AMD EPYC).", "Together these used 24 vCPU-minutes."]}}